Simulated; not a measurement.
{"series": "Adsorption of HI on α-Al₂O₃(0001)", "what_changes": "how the surface is ended", "about": "These values are gathered from the members' own records, and the series may have further members that aren't given here. A pair of members is compared in the methods that have both. The methods disagree on it if two put it in opposite orders, each by more than any stated margin, and it's otherwise too close to tell if one is within that margin. Signs are counted likewise. A percentage is null where the mean size is within the margin. Agreement between methods doesn't show that they're right.", "quantities": [{"quantity": "adsorption energy, in eV", "methods_and_checks": ["Plane-wave PAW DFT, with one adsorbate in a periodic slab's cell. A learned potential proposed the poses, r²SCAN+rVV10 relaxed the best, and the other functionals took its lowest structure, which they relaxed again on metals and left as it was elsewhere, so another form may be lower in them. Each value is for the lowest structure found in which the adsorbate stays whole, counted from the clean slab and the free adsorbate, and is negative for binding. A member that reacted in every start, or in effect in its lowest structure, is missing. Reactions weren't searched for and no barrier was calculated, so a member with no remark on a lower product may be only metastable too. Members can also differ in their cell, as each one's coverage shows, and unlike surfaces in their slab's thickness and in how fully they're ended."], "members": [{"member": "fluorinated α-Al₂O₃(0001), with 15.3 bridging F per nm²", "note": "0.7 per nm²; no bond to the surface; its class is unchecked against measurements", "r²SCAN+rVV10": -0.16, "rev-vdW-DF2": -0.14, "RPBE-D3": -0.18, "HSE06-D3": -0.24, "ωB97M-V": -0.17}, {"member": "hydroxylated α-Al₂O₃(0001), with 15.3 bridging OH per nm²", "note": "0.7 per nm²; no bond to the surface; the search also met a lower product of a reaction, at -1.24 eV in r²SCAN+rVV10; its class is unchecked against measurements", "r²SCAN+rVV10": -0.43, "rev-vdW-DF2": -0.41, "RPBE-D3": -0.45, "HSE06-D3": -0.51, "ωB97M-V": -0.43}], "agreement": {"margin": 0.05, "all methods": {"on_each_member's_sign": {"agree": 2, "disagree": 0}, "on_each_pair's_order": {"agree": 1, "disagree": 0}}, "rev-vdW-DF2 against r²SCAN+rVV10": {"on_each_member's_sign": {"agree": 2, "disagree": 0}, "on_each_pair's_order": {"agree": 1, "disagree": 0}, "mean_difference": 0.02, "mean_absolute_difference_as_percent_of_the_mean_size": 6.8, "mean_absolute_difference_in_changes_between_members_as_percent_of_their_mean_size": 0.0}, "RPBE-D3 against r²SCAN+rVV10": {"on_each_member's_sign": {"agree": 2, "disagree": 0}, "on_each_pair's_order": {"agree": 1, "disagree": 0}, "mean_difference": -0.02, "mean_absolute_difference_as_percent_of_the_mean_size": 6.8, "mean_absolute_difference_in_changes_between_members_as_percent_of_their_mean_size": 0.0}, "HSE06-D3 against r²SCAN+rVV10": {"on_each_member's_sign": {"agree": 2, "disagree": 0}, "on_each_pair's_order": {"agree": 1, "disagree": 0}, "mean_difference": -0.08, "mean_absolute_difference_as_percent_of_the_mean_size": 27.1, "mean_absolute_difference_in_changes_between_members_as_percent_of_their_mean_size": 0.0}, "ωB97M-V against r²SCAN+rVV10": {"on_each_member's_sign": {"agree": 2, "disagree": 0}, "on_each_pair's_order": {"agree": 1, "disagree": 0}, "mean_difference": -0.005, "mean_absolute_difference_as_percent_of_the_mean_size": 1.7, "mean_absolute_difference_in_changes_between_members_as_percent_of_their_mean_size": 3.7}}}]}